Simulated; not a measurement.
{"material": "perovskite BaTiO₃ with 4 Bi for Ba and 4 Sc for Ti in 8 formula units, with its cations in a quasi-random order, stress-free", "wanted": "its energy against competing phases", "series": ["perovskite ATiO₃ with 4 Bi for A and 4 Sc for Ti in 8 formula units, with its cations in a quasi-random order, stress-free: A changes", "perovskite BaTiO₃ with 4 M for Ba and 4 Sc for Ti in 8 formula units, with its cations in a quasi-random order, stress-free: M changes", "perovskite BaTiO₃ with n times 1 Bi for Ba and 1 Sc for Ti, with its cations in a quasi-random order, stress-free: the share changes"], "method": "Plane-wave PAW DFT in VASP 6.6.1 (a patched build, r10 and r13), at 0 K and without spin, in a neutral periodic cell, Ba₄Bi₄Ti₄Sc₄O₂₄. It has a cutoff of 600 eV, mostly the GW potentials, a correction for Pulay stress, and 8 k-points, moved a quarter of a step off Γ. Its cations' order is the one in that cell whose pair correlations are nearest to a random alloy's. The learned potential PET-MAD searched for distortions from 34 shaken starts, and PBEsol relaxed its lowest 3 minima and went on from the lowest. As the cell repeats, its added Bi and Sc atoms form an endless network of sites under 4 Å apart. Each functional relaxed the atoms and the lattice itself, and went on downhill wherever a vibration at Γ was unstable, alone or with a strain, whose stiffness was taken from the learned potential. So only distortions with this cell's period were tried. Each other phase has its own search and relaxations, in a cell and on a k-mesh of its own. HSE06's energies are for the r²SCAN+rVV10 structures, as PBEsol's on a fine k-mesh plus the hybrid's change from it on a coarse one.", "definitions": "A formula unit is that of the undoped host, BaTiO₃, with its share of any added or missing atoms. Energies have no zero-point or thermal part, and no surfaces. A cell's framework is the bonds of the cations on Ti's sites, up to 1.3 times each one's mean length. The cell counts as its phase while it keeps most of the ideal framework's bonds, gains few others, and keeps roughly its shape, so it may be tilted, distorted, or rebuilt around a dopant. Coordinations are Hoppe's effective ones. Other compounds of these elements, which weren't tried, may lie lower.", "known_errors": ["These energies have no check against measurements for such oxides.", "In four cases, finer k-meshes moved these energies by up to 1.5 meV per formula unit (6% of that difference), and HSE06's by up to 4 meV (1% of that one).", "A doped cell is one arrangement, and not an average over them. So the arrangement, and the cell's shape, can decide the sign of a change, and of a trend with the share.", "The learned potential slightly favours polar forms. Of the first 135 cells that were searched again from another seed, two ended lower, by 1 and 4 meV per formula unit. "], "doubts": ["Some of these results are doubtful; see the notes after them."], "a_formula_unit_could_split_into": {"perovskite BaTiO₃": 0.5, "perovskite BiScO₃": 0.5}, "its energy over the compounds into which it could split, in meV per formula unit": {"r²SCAN+rVV10": 82.9, "PBEsol": 103.2, "LDA": 125.6, "HSE06": 53.2, "methods_agree_on_the_sign": "yes"}, "each_phase_in_r²SCAN+rVV10": {"perovskite": {"space_group": "Cc", "a_b_c_A": [4.003, 4.003, 4.199], "volume_per_formula_unit_A3": 67.28, "mean_bond_A_and_coordination": {"Ba": [2.857, 10.8], "Bi": [2.328, 4.8], "Ti": [1.911, 4.6], "Sc": [2.08, 5.7]}, "framework's_bonds": {"ideal": 48, "lost": 0, "new": 0}, "largest_shift_from_an_ideal_site_A": 0.76, "HSE06_gap_eV": 4.54}, "perovskite BaTiO₃": {"space_group": "R3m", "a_b_c_A": [4.005, 4.005, 4.007], "volume_per_formula_unit_A3": 64.27, "mean_bond_A_and_coordination": {"Ba": [2.829, 11.9], "Ti": [1.952, 5.1]}, "framework's_bonds": {"ideal": 24, "lost": 0, "new": 0}, "largest_shift_from_an_ideal_site_A": 0.19, "HSE06_gap_eV": 3.87}, "perovskite BiScO₃": {"space_group": "R3c", "a_b_c_A": [4.076, 4.076, 4.076], "volume_per_formula_unit_A3": 67.71, "mean_bond_A_and_coordination": {"Bi": [2.366, 5.6], "Sc": [2.103, 5.8]}, "framework's_bonds": {"ideal": 24, "lost": 0, "new": 0}, "largest_shift_from_an_ideal_site_A": 0.75, "HSE06_gap_eV": 4.25}}, "notes_on_the_results": {"doubts": ["The perovskite BiScO₃ cell ends in another form in the LDA than in r²SCAN+rVV10 and PBEsol, so their values are for different structures, in which some distances differ by about 0.6 Å or more, even at one volume."]}, "run_times": ["a search with the learned potential PET-MAD, 3 runs (20 to 40 atoms): 81 to 233 s each on 16 vCPUs (AMD EPYC, Intel Xeon).", "PBEsol relaxation in VASP, 4 runs (40 atoms): 409 to 687 s each on 32 vCPUs (AMD EPYC, Intel Xeon).", "PBEsol forces on displaced atoms in VASP, 7 runs (40 atoms): 1,637 to 4,311 s each on 32 vCPUs (AMD EPYC, Intel Xeon).", "r²SCAN+rVV10 relaxation in VASP, 2 runs (40 atoms): 1,020 to 1,258 s each on 32 vCPUs (Intel Xeon).", "PBEsol permittivity and Born charges by perturbation theory in VASP, 2 runs (40 atoms): 3,040 to 4,152 s each on 32 vCPUs (AMD EPYC, Intel Xeon).", "r²SCAN+rVV10 forces on displaced atoms in VASP, 6 runs (40 atoms): 1,292 to 2,773 s each on 32 vCPUs (AMD EPYC, Intel Xeon).", "LDA relaxation in VASP (40 atoms): 680 s on 32 vCPUs (AMD EPYC).", "LDA forces on displaced atoms in VASP, 3 runs (40 atoms): 415 to 2,068 s each on 32 vCPUs (AMD EPYC, Intel Xeon).", "r²SCAN+rVV10 relaxation under constant forces in VASP, 2 runs (40 atoms): 2,208 to 4,184 s each on 32 vCPUs (AMD EPYC).", "r²SCAN+rVV10 levels on a fine mesh in VASP (40 atoms): 1,300 s on 32 vCPUs (AMD EPYC).", "PBEsol relaxation under constant forces in VASP, 2 runs (40 atoms): 378 to 547 s each on 32 vCPUs (AMD EPYC, Intel Xeon).", "PBEsol levels on a fine mesh in VASP, 2 runs (40 atoms): 804 to 816 s each on 32 vCPUs (AMD EPYC, Intel Xeon).", "LDA permittivity and Born charges by perturbation theory in VASP (40 atoms): 3,837 s on 32 vCPUs (Intel Xeon).", "LDA relaxation under constant forces in VASP, 2 runs (40 atoms): 508 to 590 s each on 32 vCPUs (Intel Xeon).", "LDA levels on a fine mesh in VASP (40 atoms): 779 s on 32 vCPUs (AMD EPYC).", "HSE06 single point in VASP, 3 runs (20 to 40 atoms): 410 to 1,619 s each on 32 vCPUs (AMD EPYC, Intel Xeon).", "dielectric-dependent hybrid single point in VASP (40 atoms): 1,160 s on 32 vCPUs (Intel Xeon).", "PBEsol relaxation in VASP, 9 runs (20 atoms): 127 to 335 s each on 16 vCPUs (AMD EPYC, Intel Xeon).", "PBEsol forces on displaced atoms in VASP, 6 runs (20 atoms): 767 to 1,398 s each on 16 vCPUs (AMD EPYC, Intel Xeon).", "r²SCAN+rVV10 relaxation in VASP, 4 runs (20 atoms): 628 to 1,327 s each on 16 vCPUs (AMD EPYC, Intel Xeon).", "PBEsol permittivity and Born charges by perturbation theory in VASP, 3 runs (20 atoms): 1,120 to 1,211 s each on 16 vCPUs (AMD EPYC, Intel Xeon).", "r²SCAN+rVV10 forces on displaced atoms in VASP, 4 runs (20 atoms): 716 to 1,034 s each on 16 vCPUs (AMD EPYC, Intel Xeon).", "LDA relaxation in VASP, 5 runs (20 atoms): 139 to 851 s each on 16 vCPUs (AMD EPYC, Intel Xeon).", "LDA forces on displaced atoms in VASP, 4 runs (20 atoms): 486 to 638 s each on 16 vCPUs (AMD EPYC).", "PBEsol levels on a fine mesh in VASP, 2 runs (20 atoms): 255 to 291 s each on 16 vCPUs (AMD EPYC)."]}